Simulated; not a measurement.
{"formula": "Gd5Sn3O", "space_group": "I4/mcm", "property": "orbital make-up of the electronic states", "method": {"name": "r²SCAN, with Löwdin's projections of the states", "program": "our DFT code", "known_error": "In our tests on 61 crystals, our DFT code and VASP agreed within 0.05 eV on a centre and 1 point on a share nine times in ten, but another choice of orbitals often changes a share by 10 to 60% of itself, and typically moves a centre by 0.1 eV, or by 0.3 for an early metal's d and 0.7 for a metal's p."}, "notes": ["Our DFT code projects the states on free atoms' orbitals, made orthogonal by Löwdin's method, and our own script averages over energy, so counts and shares are approximate.", "A shell's centre is the mean energy of the middle 80% of its filled states, over all its element's atoms, and its marks are the means around their 10% and 90% points. Its count includes its share of the bonds, so a formally empty shell has one too.", "What a shell has below the lowest energy that is counted, as in the 2s bands of N, O and F, is left out, so its count can be short.", "r²SCAN puts Gd's filled 4f states about 3 eV too high, and its empty ones too low.", "Energies are from the Fermi level, and states are counted down to −12 eV, or −17 for Sn 5s. A shell may have gaps between its marks, so its centre is a mean and needn't be a level. Weight in a distant band can pull a mark far out, and the centre too.", "Densities of states are of both spins, and are converged to about 5%, except beside narrow peaks and in dips. Those at the Fermi level are averaged over about 0.1 eV, so beside a steep edge they take in its tail.", "The rest of the states lies in shells that aren't named, such as most elements' outer s, or in no orbital, as between the atoms. Most metals' empty p shells aren't projected on, so their neighbours' counts and shares take in part of that weight.", "The d shell of Gd is wide enough to take in part of the neighbours' states, so its weight in the filled states and at the Fermi level can be too high.", "These states are calculated without spin–orbit coupling, which would split Gd 4f and Sn 5p.", "The remaining notes are on the crystal's structure and ground state.", "r²SCAN can choose the wrong magnetic order in a metal."], "structure": {"cell": {"a": 8.144, "c": 14.338}, "sites": [["Gd", "4c", 0, 0, 0], ["Gd", "16l", 0.1558, 0.6558, 0.1532], ["Sn", "4a", 0, 0, 0.25], ["Sn", "8h", 0.3669, 0.8669, 0], ["O", "4b", 0, 0.5, 0.25]], "relaxed_in": "r²SCAN", "starting_structure": "a guess, made by putting other elements into another crystal's structure, and relaxing or resizing it with learned potentials"}, "values": {"filled_shells": {"Gd 5d": {"electrons_per_atom": 2.0, "centre_eV": -2.22, "lower_mark_eV": -6.5, "upper_mark_eV": -0.4}, "Gd 4f": {"electrons_per_atom": 7.0, "centre_eV": -5.65, "lower_mark_eV": -5.8, "upper_mark_eV": -5.5}, "Sn 5s": {"electrons_per_atom": 1.3, "centre_eV": -7.4, "lower_mark_eV": -8.5, "upper_mark_eV": -5.5}, "Sn 5p": {"electrons_per_atom": 3.1, "centre_eV": -2.0, "lower_mark_eV": -3.7, "upper_mark_eV": -1.0}, "O 2p": {"electrons_per_atom": 4.8, "centre_eV": -5.56, "lower_mark_eV": -6.3, "upper_mark_eV": -4.6}}, "states_at_the_fermi_level_per_eV_per_atom": 0.33, "mean_states_per_eV_per_atom_in_ranges_from_the_fermi_level": {"−1.5 to 0 eV": 0.57, "−0.3 to 0 eV": 0.37, "0 to 0.3 eV": 0.49, "0 to 1.5 eV": 1.58}, "shares_at_the_fermi_level_percent": {"Gd 5d": 85, "Sn 5p": 8, "O 2p": 1, "Sn 5s": 1, "the rest": 5}, "states_at_the_fermi_level_per_eV_per_atom_of_its_element": {"Gd 5d": 0.5, "Gd 4f": 0.002, "Sn 5s": 0.007, "Sn 5p": 0.077, "O 2p": 0.026}}, "ground_state": {"method": "r²SCAN", "program": "our DFT code", "energy_above_hull_meV_per_atom": 0, "magnetic_order": "ferromagnetic"}, "notes_on_the_results": {"notes": ["Within 1.5 eV of the Fermi level the density of states, per eV and atom and averaged over about 0.1 eV, is highest (10.03) at the upper end of that range. Within 1.5 eV of the Fermi level it is lowest (0.33) at the Fermi level."]}, "run_times": {"this_property": ["Our DFT code, r²SCAN single point with density of states (18 atoms, 5×5×5 k-mesh, 10×10×10 k-mesh for the density of states, spin-polarised): 2.6 min on 16 vCPUs (AMD EPYC)."]}}